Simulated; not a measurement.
{"formula": "FrCuSb2S4", "space_group": "C2/c", "property": "orbital make-up of the electronic states", "method": {"name": "r²SCAN+rVV10, with Löwdin's projections of the states", "program": "our DFT code", "known_error": "In our tests on 61 crystals, our DFT code and VASP agreed within 0.05 eV on a centre and 1 point on a share nine times in ten, but another choice of orbitals often changes a share by 10 to 60% of itself, and typically moves a centre by 0.1 eV, or by 0.3 for an early metal's d and 0.7 for a metal's p."}, "notes": ["Our DFT code projects the states on free atoms' orbitals, made orthogonal by Löwdin's method, and our own script averages over energy, so counts and shares are approximate.", "A shell's centre is the mean energy of the middle 80% of its filled states, over all its element's atoms, and its marks are the means around their 10% and 90% points. Its count includes its share of the bonds, so a formally empty shell has one too.", "Energies are from the valence-band top, and states are counted down to −12 eV, or −17 for Sb 5s, Sb 5p and S 3p. A shell may have gaps between its marks, so its centre is a mean and needn't be a level. Weight in a distant band can pull a mark far out, and the centre too.", "The shares of the highest filled and the lowest empty state are means over any states that are degenerate with them. Those within 0.3 eV can differ, since a flatter band nearby can outweigh that state.", "The rest of the states lies in shells that aren't named, such as most elements' outer s, or in no orbital, as between the atoms. Most metals' empty p shells aren't projected on, so their neighbours' counts and shares take in part of that weight.", "These states are calculated without spin–orbit coupling, which would split Sb 5p.", "The remaining notes are on the crystal's structure and ground state.", "Nearly all the compounds of Fr from which the hull is built are copies of like elements' compounds, so a missing competing phase is likelier than usual.", "r²SCAN+rVV10 puts Cu's and Ag's filled d levels too high, so such a compound's gap is typically 0.6 to 1.1 eV too narrow, and can close."], "values": {"filled_shells": {"Cu 3d": {"electrons_per_atom": 9.7, "centre_eV": -1.61, "lower_mark_eV": -3.3, "upper_mark_eV": -0.5}, "Sb 5s": {"electrons_per_atom": 1.8, "centre_eV": -8.75, "lower_mark_eV": -14.2, "upper_mark_eV": -2.2}, "Sb 5p": {"electrons_per_atom": 2.5, "centre_eV": null, "lower_mark_eV": null, "upper_mark_eV": -1.2}, "S 3p": {"electrons_per_atom": 4.7, "centre_eV": -3.02, "lower_mark_eV": -6.1, "upper_mark_eV": -0.8}}, "shares_within_0.3_eV_of_the_valence_band_top_percent": {"S 3p": 48, "Cu 3d": 41, "Sb 5p": 3, "Sb 5s": 2, "the rest": 6}, "shares_within_0.3_eV_of_the_conduction_band_bottom_percent": {"Sb 5p": 41, "S 3p": 34, "Sb 5s": 9, "Cu 3d": 3, "the rest": 14}, "shares_of_the_highest_filled_state_percent": {"S 3p": 52, "Cu 3d": 39, "Sb 5s": 2, "Sb 5p": 1, "the rest": 5}, "shares_of_the_lowest_empty_state_percent": {"Sb 5p": 40, "S 3p": 34, "Sb 5s": 10, "Cu 3d": 2, "the rest": 15}}, "structure": {"cell": {"a": 7.697, "b": 11.099, "c": 10.761, "beta": 104.68}, "sites": [["Fr", "4e", 0, 0.0057, 0.25], ["Cu", "4e", 0, 0.384, 0.25], ["Sb", "8f", 0.0435, 0.3465, 0.9257], ["S", "8f", 0.1817, 0.4541, 0.4336], ["S", "8f", 0.1817, 0.2656, 0.1392]], "relaxed_in": "r²SCAN+rVV10", "starting_structure": "a guess, made by putting other elements into another crystal's structure, with its cell estimated from like compounds, by learned potentials and a fit to DFT's volumes"}, "ground_state": {"method": "r²SCAN+rVV10", "program": "our DFT code", "energy_above_hull_meV_per_atom": 9, "magnetic_order": "none"}, "notes_on_the_results": {"notes": ["Part of Sb 5p lies far down, among the s bands, which pull its lower mark down to −12.1 eV, and can pull its centre too, which comes out at −4.46 eV, so neither is given as a value."]}, "run_times": {"this_property": ["Our DFT code, r²SCAN+rVV10 single point with density of states (16 atoms, 48 k-points, 486-point k-mesh for the density of states): 61 s on 16 vCPUs (Intel Xeon)."]}}